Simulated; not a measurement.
{"series": "Thermal ALD from Ti(N(CH3)2)3Cp and SiH3N(CH3)2", "what_changes": "the film or its face", "about": "These values are gathered from the members' own records, and the series may have further members that aren't given here. A pair of members is compared in the methods that have both. The methods disagree on it if two put it in opposite orders, each by more than any stated margin, and it's otherwise too close to tell if one is within that margin. Signs are counted likewise. A percentage is null where the mean size is within the margin. Agreement between methods doesn't show that they're right.", "quantities": [{"quantity": "the lowest temperature at which one dose of the precursor by itself leaves a C atom a nm² in broken ligands, in K", "methods_and_checks": ["Our own mean-field simulations of thermal ALD on one face of the film, every 25 °C from 50 to 650 °C, with rate constants from plane-wave DFT: rev-vdW-DF2's structures and vibrations, and each functional's single points. Doses are 10 Pa of the precursor for 2 s and 100 Pa of each co-reactant for 10 s. optB88-vdW is close kin to rev-vdW-DF2, and RPBE has no dispersion, which can give a molecule a false barrier to landing. The model has only the film's own surface and buries free carbon only where a quantity says so, so it can miss the decomposition that ends a real window. It assumes that by-products never return, so that an uphill cycle can run, that a dose of Si or B limits itself, and that just one layer of a compound film can react in a cycle, and mixes freely. It also assumes that H and a co-reactant's own species don't crowd the precursor's, though in DFT's layers they do. Many windows rest on that, so a note gives rev-vdW-DF2's value with shared crowding where it differs. Each cycle has its own list of steps, whose choice can change a carbon-bearing precursor's growth hundreds of times, and decide whether there is any. A full layer can jam, since a step's products need their whole size in it, which can give a false lack of growth. Growth can be very sensitive to those sizes: making one residue 7% smaller cut one cycle's a hundredfold, and giving fragments that differ only in H their own sizes, in place of one, moved some onsets by over 200 K, in several functionals alike. Growth counts as the film's where it's near its composition, the precursor doesn't go on depositing with its residues, and no one foreign solid stays favoured, with over one atom a nm² of its foreign elements on the face, through all the doses (in unlimited growth, the precursor's) of the last cycle, or of most of the last ones where they swing. One usually is after some dose, so a real film may be impure. Growth doesn't count as self-limited where a longer dose of the precursor, or of a co-reactant with Al or Zn, was found to raise the deposit steeply, to several layers. All four functionals put every checked deposition from a halide, a carbonyl or RuO4 too far uphill, by about half of its enthalpy's mean size, so a lack of growth, or etching, may be false even where they agree. This model missed our pass mark against published processes (70% of each outcome right, and temperatures within 50 K, better than guessing their median and 75% in order). So did an earlier version, whose cases guided its changes. It ran at its own doses, on flat faces, and is fitted to no case, but wasn't built blind to any. Growth counted, self-limited or not, at any temperature that the paper tried, unless one foreign solid stayed favoured. The figures are rev-vdW-DF2's. Its new cases are too few for a pass. Of 6 processes that grew the metal, it grew it in 3, but all of those are just old cases with one more dose. In 6 that grew an oxide or a nitride, it grew no metal, but nothing else either. For 7 precursors, its temperatures of decomposition were a mean 219 K from the published ones (42% of the absolute temperature; +162 K with its sign), or 120 K (23%; +40 K) if their carbon can become graphite, against 85 K for guessing their median. Many of the published ones are only upper bounds, and one is disputed. On the old cases, which are no test of the changes, it grew the metal in 19 of the 24 that did (RPBE in 4, and rev-vdW-DF2 in 2 if every adsorbate crowds every other), and wrongly in 3 of the 11 that didn't. It was off by 78 K (16%; +58 K) in 18 lowest reported temperatures of growth, against 47 K for guessing, and by 267 K (50%; +255 K) in 8 of decomposition, or 126 K (24%; +37 K) with graphite, against 86 K. Temperatures outside 50 to 650 °C count as those ends, and without graphite 9 of the 15 precursors didn't decompose below 650 °C. Most of the processes that grew the metal burn the ligands of Ru, Rh or Ir, and none confirms the model's growth from a chloride, or of a silicide or an aluminide. The model also missed our pass mark on published processes for Co, Cu, Ni, Pt, W and four nitrides, with no silicide or aluminide among them. They were listed beforehand, but the model was then changed after runs on closely related cycles, and a few weren't calculated. In rev-vdW-DF2 it grew the metal in 13 of 15 that did (7 if every adsorbate crowds every other, and 4 in RPBE), though two of those were only a Cu precursor's own decomposition. The count stayed at 13 until more of nitrogen's steps were added, which made it 14, but that came after these results had been seen, so the gain is no test. It grew the metal in just 2 of 12 more that had been set aside as poorer tests. It grew a conducting nitride in 2 of 10 that did, and only from 450 °C. Of 28 that gave an oxide, another nitride or nothing, it wrongly grew the conductor in 11 (4 with that crowding), and nothing in 14. With O₂ or O₃ as the only co-reactant, all 12 processes of Co, Cu, Ni and W really gave oxides, but it gave the metal in 7. It was off by a mean 122 K (23% of the absolute temperature; +89 K with its sign) in 11 lowest reported temperatures of growth, most of all on the nitrides, against 79 K for guessing their median. In 11 temperatures of decomposition, many only bounds and none on Cu or Ni, it was off by 264 K (51%; +264 K), or 135 K (26%; +84 K) with graphite, against 66 K. Those figures count as 650 °C the 2 that didn't grow below that, and the 7 that didn't decompose (1 with graphite)."], "members": [{"member": "C49-TiSi₂(021)", "note": "None up to 923 K in RPBE. Perhaps lower in rev-vdW-DF2, r²SCAN+rVV10 and optB88-vdW. With shared crowding, none. The precursor's carbon has no sink in the model's main runs, so any that stays shuts the face, and limits the growth by assumption. A lack of deposition by the precursor alone, or a window's upper end, is therefore no sign that it's stable. In the other limit, if its carbon can also become graphite with no barrier, which may be too easy, the precursor alone first goes on depositing at 575 °C in rev-vdW-DF2. Only bare C atoms and chains become graphite, so any other fragments can jam the face, and delay that by over 100 K.", "rev-vdW-DF2": 323.0, "r²SCAN+rVV10": 323.0, "optB88-vdW": 323.0}, {"member": "C54-TiSi₂(111)", "note": "None up to 923 K in RPBE. With shared crowding, 423 K. The precursor's carbon has no sink in the model's main runs, so any that stays shuts the face, and limits the growth by assumption. A lack of deposition by the precursor alone, or a window's upper end, is therefore no sign that it's stable. In the other limit, if its carbon can also become graphite with no barrier, which may be too easy, the precursor alone first goes on depositing at 575 °C in rev-vdW-DF2. Only bare C atoms and chains become graphite, so any other fragments can jam the face, and delay that by over 100 K. Near or below the simulated amounts of C*, DFT's layers rebuild the face or react, so their saturation is unsure, and a real face may go on reacting.", "rev-vdW-DF2": 398.0, "r²SCAN+rVV10": 423.0, "optB88-vdW": 423.0}, {"member": "C54-TiSi₂(131)", "note": "None up to 923 K in RPBE. Perhaps lower in rev-vdW-DF2, r²SCAN+rVV10 and optB88-vdW. As the precursor lands, a ligand already lets go of much of its hold on the metal, so its binding includes that, and its first barriers aren't those of the whole molecule. Whether a search finds such a form is partly chance, and can make similar precursors' binding differ by over 2 eV. The precursor's carbon has no sink in the model's main runs, so any that stays shuts the face, and limits the growth by assumption. A lack of deposition by the precursor alone, or a window's upper end, is therefore no sign that it's stable. In the other limit, if its carbon can also become graphite with no barrier, which may be too easy, the precursor alone first goes on depositing at 400 °C in rev-vdW-DF2. Only bare C atoms and chains become graphite, so any other fragments can jam the face, and delay that by over 100 K.", "rev-vdW-DF2": 323.0, "r²SCAN+rVV10": 323.0, "optB88-vdW": 323.0}, {"member": "TiSi(210)", "note": "None up to 923 K in RPBE. Perhaps lower in rev-vdW-DF2, r²SCAN+rVV10 and optB88-vdW. The precursor's carbon has no sink in the model's main runs, so any that stays shuts the face, and limits the growth by assumption. A lack of deposition by the precursor alone, or a window's upper end, is therefore no sign that it's stable. In the other limit, if its carbon can also become graphite with no barrier, which may be too easy, the precursor alone first goes on depositing at 400 °C in rev-vdW-DF2. Only bare C atoms and chains become graphite, so any other fragments can jam the face, and delay that by over 100 K.", "rev-vdW-DF2": 323.0, "r²SCAN+rVV10": 323.0, "optB88-vdW": 323.0}], "agreement": {"margin": 25.0, "all methods": {"on_each_member's_sign": {"agree": 4, "disagree": 0}, "on_each_pair's_order": {"agree": 3, "disagree": 0, "too_close_to_tell": 3}}, "r²SCAN+rVV10 against rev-vdW-DF2": {"on_each_member's_sign": {"agree": 4, "disagree": 0}, "on_each_pair's_order": {"agree": 3, "disagree": 0, "too_close_to_tell": 3}, "mean_difference": 6.25, "mean_absolute_difference_as_percent_of_the_mean_size": 1.8, "mean_absolute_difference_in_changes_between_members_as_percent_of_their_mean_size": 33.3}, "optB88-vdW against rev-vdW-DF2": {"on_each_member's_sign": {"agree": 4, "disagree": 0}, "on_each_pair's_order": {"agree": 3, "disagree": 0, "too_close_to_tell": 3}, "mean_difference": 6.25, "mean_absolute_difference_as_percent_of_the_mean_size": 1.8, "mean_absolute_difference_in_changes_between_members_as_percent_of_their_mean_size": 33.3}}}, {"quantity": "the lowest temperature at which the precursor by itself goes on depositing if its carbon can also become graphite with no barrier, in K", "methods_and_checks": ["Our own mean-field simulations of thermal ALD on one face of the film, every 25 °C from 50 to 650 °C, with rate constants from plane-wave DFT: rev-vdW-DF2's structures and vibrations, and each functional's single points. Doses are 10 Pa of the precursor for 2 s and 100 Pa of each co-reactant for 10 s. optB88-vdW is close kin to rev-vdW-DF2, and RPBE has no dispersion, which can give a molecule a false barrier to landing. The model has only the film's own surface and buries free carbon only where a quantity says so, so it can miss the decomposition that ends a real window. It assumes that by-products never return, so that an uphill cycle can run, that a dose of Si or B limits itself, and that just one layer of a compound film can react in a cycle, and mixes freely. It also assumes that H and a co-reactant's own species don't crowd the precursor's, though in DFT's layers they do. Many windows rest on that, so a note gives rev-vdW-DF2's value with shared crowding where it differs. Each cycle has its own list of steps, whose choice can change a carbon-bearing precursor's growth hundreds of times, and decide whether there is any. A full layer can jam, since a step's products need their whole size in it, which can give a false lack of growth. Growth can be very sensitive to those sizes: making one residue 7% smaller cut one cycle's a hundredfold, and giving fragments that differ only in H their own sizes, in place of one, moved some onsets by over 200 K, in several functionals alike. Growth counts as the film's where it's near its composition, the precursor doesn't go on depositing with its residues, and no one foreign solid stays favoured, with over one atom a nm² of its foreign elements on the face, through all the doses (in unlimited growth, the precursor's) of the last cycle, or of most of the last ones where they swing. One usually is after some dose, so a real film may be impure. Growth doesn't count as self-limited where a longer dose of the precursor, or of a co-reactant with Al or Zn, was found to raise the deposit steeply, to several layers. All four functionals put every checked deposition from a halide, a carbonyl or RuO4 too far uphill, by about half of its enthalpy's mean size, so a lack of growth, or etching, may be false even where they agree. This model missed our pass mark against published processes (70% of each outcome right, and temperatures within 50 K, better than guessing their median and 75% in order). So did an earlier version, whose cases guided its changes. It ran at its own doses, on flat faces, and is fitted to no case, but wasn't built blind to any. Growth counted, self-limited or not, at any temperature that the paper tried, unless one foreign solid stayed favoured. The figures are rev-vdW-DF2's. Its new cases are too few for a pass. Of 6 processes that grew the metal, it grew it in 3, but all of those are just old cases with one more dose. In 6 that grew an oxide or a nitride, it grew no metal, but nothing else either. For 7 precursors, its temperatures of decomposition were a mean 219 K from the published ones (42% of the absolute temperature; +162 K with its sign), or 120 K (23%; +40 K) if their carbon can become graphite, against 85 K for guessing their median. Many of the published ones are only upper bounds, and one is disputed. On the old cases, which are no test of the changes, it grew the metal in 19 of the 24 that did (RPBE in 4, and rev-vdW-DF2 in 2 if every adsorbate crowds every other), and wrongly in 3 of the 11 that didn't. It was off by 78 K (16%; +58 K) in 18 lowest reported temperatures of growth, against 47 K for guessing, and by 267 K (50%; +255 K) in 8 of decomposition, or 126 K (24%; +37 K) with graphite, against 86 K. Temperatures outside 50 to 650 °C count as those ends, and without graphite 9 of the 15 precursors didn't decompose below 650 °C. Most of the processes that grew the metal burn the ligands of Ru, Rh or Ir, and none confirms the model's growth from a chloride, or of a silicide or an aluminide. The model also missed our pass mark on published processes for Co, Cu, Ni, Pt, W and four nitrides, with no silicide or aluminide among them. They were listed beforehand, but the model was then changed after runs on closely related cycles, and a few weren't calculated. In rev-vdW-DF2 it grew the metal in 13 of 15 that did (7 if every adsorbate crowds every other, and 4 in RPBE), though two of those were only a Cu precursor's own decomposition. The count stayed at 13 until more of nitrogen's steps were added, which made it 14, but that came after these results had been seen, so the gain is no test. It grew the metal in just 2 of 12 more that had been set aside as poorer tests. It grew a conducting nitride in 2 of 10 that did, and only from 450 °C. Of 28 that gave an oxide, another nitride or nothing, it wrongly grew the conductor in 11 (4 with that crowding), and nothing in 14. With O₂ or O₃ as the only co-reactant, all 12 processes of Co, Cu, Ni and W really gave oxides, but it gave the metal in 7. It was off by a mean 122 K (23% of the absolute temperature; +89 K with its sign) in 11 lowest reported temperatures of growth, most of all on the nitrides, against 79 K for guessing their median. In 11 temperatures of decomposition, many only bounds and none on Cu or Ni, it was off by 264 K (51%; +264 K), or 135 K (26%; +84 K) with graphite, against 66 K. Those figures count as 650 °C the 2 that didn't grow below that, and the 7 that didn't decompose (1 with graphite)."], "members": [{"member": "C49-TiSi₂(021)", "note": "No temperature can be given in RPBE. With shared crowding, none. The precursor's carbon has no sink in the model's main runs, so any that stays shuts the face, and limits the growth by assumption. A lack of deposition by the precursor alone, or a window's upper end, is therefore no sign that it's stable. In the other limit, if its carbon can also become graphite with no barrier, which may be too easy, the precursor alone first goes on depositing at 575 °C in rev-vdW-DF2. Only bare C atoms and chains become graphite, so any other fragments can jam the face, and delay that by over 100 K.", "rev-vdW-DF2": 848.0, "r²SCAN+rVV10": 923.0, "optB88-vdW": 848.0}, {"member": "C54-TiSi₂(111)", "note": "No temperature can be given in RPBE. With shared crowding, none. The precursor's carbon has no sink in the model's main runs, so any that stays shuts the face, and limits the growth by assumption. A lack of deposition by the precursor alone, or a window's upper end, is therefore no sign that it's stable. In the other limit, if its carbon can also become graphite with no barrier, which may be too easy, the precursor alone first goes on depositing at 575 °C in rev-vdW-DF2. Only bare C atoms and chains become graphite, so any other fragments can jam the face, and delay that by over 100 K. Near or below the simulated amounts of C*, DFT's layers rebuild the face or react, so their saturation is unsure, and a real face may go on reacting.", "rev-vdW-DF2": 848.0, "r²SCAN+rVV10": 773.0, "optB88-vdW": 723.0}, {"member": "C54-TiSi₂(131)", "note": "No temperature can be given in RPBE. As the precursor lands, a ligand already lets go of much of its hold on the metal, so its binding includes that, and its first barriers aren't those of the whole molecule. Whether a search finds such a form is partly chance, and can make similar precursors' binding differ by over 2 eV. The precursor's carbon has no sink in the model's main runs, so any that stays shuts the face, and limits the growth by assumption. A lack of deposition by the precursor alone, or a window's upper end, is therefore no sign that it's stable. In the other limit, if its carbon can also become graphite with no barrier, which may be too easy, the precursor alone first goes on depositing at 400 °C in rev-vdW-DF2. Only bare C atoms and chains become graphite, so any other fragments can jam the face, and delay that by over 100 K.", "rev-vdW-DF2": 673.0, "r²SCAN+rVV10": 898.0, "optB88-vdW": 648.0}, {"member": "TiSi(210)", "note": "No temperature can be given in RPBE. With shared crowding, 648 K. The precursor's carbon has no sink in the model's main runs, so any that stays shuts the face, and limits the growth by assumption. A lack of deposition by the precursor alone, or a window's upper end, is therefore no sign that it's stable. In the other limit, if its carbon can also become graphite with no barrier, which may be too easy, the precursor alone first goes on depositing at 400 °C in rev-vdW-DF2. Only bare C atoms and chains become graphite, so any other fragments can jam the face, and delay that by over 100 K.", "rev-vdW-DF2": 673.0, "r²SCAN+rVV10": 873.0, "optB88-vdW": 548.0}], "agreement": {"margin": 25.0, "all methods": {"on_each_member's_sign": {"agree": 4, "disagree": 0}, "on_each_pair's_order": {"agree": 1, "disagree": 2, "too_close_to_tell": 3}}, "r²SCAN+rVV10 against rev-vdW-DF2": {"on_each_member's_sign": {"agree": 4, "disagree": 0}, "on_each_pair's_order": {"agree": 1, "disagree": 2, "too_close_to_tell": 3}, "mean_difference": 106.0, "mean_absolute_difference_as_percent_of_the_mean_size": 18.9, "mean_absolute_difference_in_changes_between_members_as_percent_of_their_mean_size": 146.4}, "optB88-vdW against rev-vdW-DF2": {"on_each_member's_sign": {"agree": 4, "disagree": 0}, "on_each_pair's_order": {"agree": 4, "disagree": 0, "too_close_to_tell": 2}, "mean_difference": -68.8, "mean_absolute_difference_as_percent_of_the_mean_size": 9.0, "mean_absolute_difference_in_changes_between_members_as_percent_of_their_mean_size": 67.9}}}, {"quantity": "the width of the film's window of self-limited growth up to 400 °C, in K (25 for each temperature in it)", "methods_and_checks": ["Our own mean-field simulations of thermal ALD on one face of the film, every 25 °C from 50 to 650 °C, with rate constants from plane-wave DFT: rev-vdW-DF2's structures and vibrations, and each functional's single points. Doses are 10 Pa of the precursor for 2 s and 100 Pa of each co-reactant for 10 s. optB88-vdW is close kin to rev-vdW-DF2, and RPBE has no dispersion, which can give a molecule a false barrier to landing. The model has only the film's own surface and buries free carbon only where a quantity says so, so it can miss the decomposition that ends a real window. It assumes that by-products never return, so that an uphill cycle can run, that a dose of Si or B limits itself, and that just one layer of a compound film can react in a cycle, and mixes freely. It also assumes that H and a co-reactant's own species don't crowd the precursor's, though in DFT's layers they do. Many windows rest on that, so a note gives rev-vdW-DF2's value with shared crowding where it differs. Each cycle has its own list of steps, whose choice can change a carbon-bearing precursor's growth hundreds of times, and decide whether there is any. A full layer can jam, since a step's products need their whole size in it, which can give a false lack of growth. Growth can be very sensitive to those sizes: making one residue 7% smaller cut one cycle's a hundredfold, and giving fragments that differ only in H their own sizes, in place of one, moved some onsets by over 200 K, in several functionals alike. Growth counts as the film's where it's near its composition, the precursor doesn't go on depositing with its residues, and no one foreign solid stays favoured, with over one atom a nm² of its foreign elements on the face, through all the doses (in unlimited growth, the precursor's) of the last cycle, or of most of the last ones where they swing. One usually is after some dose, so a real film may be impure. Growth doesn't count as self-limited where a longer dose of the precursor, or of a co-reactant with Al or Zn, was found to raise the deposit steeply, to several layers. All four functionals put every checked deposition from a halide, a carbonyl or RuO4 too far uphill, by about half of its enthalpy's mean size, so a lack of growth, or etching, may be false even where they agree. This model missed our pass mark against published processes (70% of each outcome right, and temperatures within 50 K, better than guessing their median and 75% in order). So did an earlier version, whose cases guided its changes. It ran at its own doses, on flat faces, and is fitted to no case, but wasn't built blind to any. Growth counted, self-limited or not, at any temperature that the paper tried, unless one foreign solid stayed favoured. The figures are rev-vdW-DF2's. Its new cases are too few for a pass. Of 6 processes that grew the metal, it grew it in 3, but all of those are just old cases with one more dose. In 6 that grew an oxide or a nitride, it grew no metal, but nothing else either. For 7 precursors, its temperatures of decomposition were a mean 219 K from the published ones (42% of the absolute temperature; +162 K with its sign), or 120 K (23%; +40 K) if their carbon can become graphite, against 85 K for guessing their median. Many of the published ones are only upper bounds, and one is disputed. On the old cases, which are no test of the changes, it grew the metal in 19 of the 24 that did (RPBE in 4, and rev-vdW-DF2 in 2 if every adsorbate crowds every other), and wrongly in 3 of the 11 that didn't. It was off by 78 K (16%; +58 K) in 18 lowest reported temperatures of growth, against 47 K for guessing, and by 267 K (50%; +255 K) in 8 of decomposition, or 126 K (24%; +37 K) with graphite, against 86 K. Temperatures outside 50 to 650 °C count as those ends, and without graphite 9 of the 15 precursors didn't decompose below 650 °C. Most of the processes that grew the metal burn the ligands of Ru, Rh or Ir, and none confirms the model's growth from a chloride, or of a silicide or an aluminide. The model also missed our pass mark on published processes for Co, Cu, Ni, Pt, W and four nitrides, with no silicide or aluminide among them. They were listed beforehand, but the model was then changed after runs on closely related cycles, and a few weren't calculated. In rev-vdW-DF2 it grew the metal in 13 of 15 that did (7 if every adsorbate crowds every other, and 4 in RPBE), though two of those were only a Cu precursor's own decomposition. The count stayed at 13 until more of nitrogen's steps were added, which made it 14, but that came after these results had been seen, so the gain is no test. It grew the metal in just 2 of 12 more that had been set aside as poorer tests. It grew a conducting nitride in 2 of 10 that did, and only from 450 °C. Of 28 that gave an oxide, another nitride or nothing, it wrongly grew the conductor in 11 (4 with that crowding), and nothing in 14. With O₂ or O₃ as the only co-reactant, all 12 processes of Co, Cu, Ni and W really gave oxides, but it gave the metal in 7. It was off by a mean 122 K (23% of the absolute temperature; +89 K with its sign) in 11 lowest reported temperatures of growth, most of all on the nitrides, against 79 K for guessing their median. In 11 temperatures of decomposition, many only bounds and none on Cu or Ni, it was off by 264 K (51%; +264 K), or 135 K (26%; +84 K) with graphite, against 66 K. Those figures count as 650 °C the 2 that didn't grow below that, and the 7 that didn't decompose (1 with graphite)."], "members": [{"member": "C49-TiSi₂(021)", "note": "The precursor's carbon has no sink in the model's main runs, so any that stays shuts the face, and limits the growth by assumption. A lack of deposition by the precursor alone, or a window's upper end, is therefore no sign that it's stable. In the other limit, if its carbon can also become graphite with no barrier, which may be too easy, the precursor alone first goes on depositing at 575 °C in rev-vdW-DF2. Only bare C atoms and chains become graphite, so any other fragments can jam the face, and delay that by over 100 K.", "rev-vdW-DF2": 0.0, "r²SCAN+rVV10": 0.0, "optB88-vdW": 0.0, "RPBE": 0.0}, {"member": "C54-TiSi₂(111)", "note": "The precursor's carbon has no sink in the model's main runs, so any that stays shuts the face, and limits the growth by assumption. A lack of deposition by the precursor alone, or a window's upper end, is therefore no sign that it's stable. In the other limit, if its carbon can also become graphite with no barrier, which may be too easy, the precursor alone first goes on depositing at 575 °C in rev-vdW-DF2. Only bare C atoms and chains become graphite, so any other fragments can jam the face, and delay that by over 100 K. Near or below the simulated amounts of C* and Si*, DFT's layers rebuild the face or react, so their saturation is unsure, and a real face may go on reacting.", "rev-vdW-DF2": 0.0, "r²SCAN+rVV10": 0.0, "optB88-vdW": 0.0, "RPBE": 0.0}, {"member": "C54-TiSi₂(131)", "note": "As the precursor lands, a ligand already lets go of much of its hold on the metal, so its binding includes that, and its first barriers aren't those of the whole molecule. Whether a search finds such a form is partly chance, and can make similar precursors' binding differ by over 2 eV. The precursor's carbon has no sink in the model's main runs, so any that stays shuts the face, and limits the growth by assumption. A lack of deposition by the precursor alone, or a window's upper end, is therefore no sign that it's stable. In the other limit, if its carbon can also become graphite with no barrier, which may be too easy, the precursor alone first goes on depositing at 400 °C in rev-vdW-DF2. Only bare C atoms and chains become graphite, so any other fragments can jam the face, and delay that by over 100 K. Near or below the simulated amounts of Si*, DFT's layers rebuild the face or react, so their saturation is unsure, and a real face may go on reacting.", "rev-vdW-DF2": 0.0, "r²SCAN+rVV10": 0.0, "optB88-vdW": 0.0, "RPBE": 0.0}, {"member": "TiSi(210)", "note": "The precursor's carbon has no sink in the model's main runs, so any that stays shuts the face, and limits the growth by assumption. A lack of deposition by the precursor alone, or a window's upper end, is therefore no sign that it's stable. In the other limit, if its carbon can also become graphite with no barrier, which may be too easy, the precursor alone first goes on depositing at 400 °C in rev-vdW-DF2. Only bare C atoms and chains become graphite, so any other fragments can jam the face, and delay that by over 100 K.", "rev-vdW-DF2": 0.0, "r²SCAN+rVV10": 0.0, "optB88-vdW": 0.0, "RPBE": 0.0}], "agreement": {"margin": 25.0, "all methods but RPBE": {"on_each_member's_sign": {"agree": 0, "disagree": 0, "too_close_to_tell": 4}, "on_each_pair's_order": {"agree": 0, "disagree": 0, "too_close_to_tell": 6}}, "all methods": {"on_each_member's_sign": {"agree": 0, "disagree": 0, "too_close_to_tell": 4}, "on_each_pair's_order": {"agree": 0, "disagree": 0, "too_close_to_tell": 6}}, "r²SCAN+rVV10 against rev-vdW-DF2": {"on_each_member's_sign": {"agree": 0, "disagree": 0, "too_close_to_tell": 4}, "on_each_pair's_order": {"agree": 0, "disagree": 0, "too_close_to_tell": 6}, "mean_difference": 0.0, "mean_absolute_difference_as_percent_of_the_mean_size": null, "mean_absolute_difference_in_changes_between_members_as_percent_of_their_mean_size": null}, "optB88-vdW against rev-vdW-DF2": {"on_each_member's_sign": {"agree": 0, "disagree": 0, "too_close_to_tell": 4}, "on_each_pair's_order": {"agree": 0, "disagree": 0, "too_close_to_tell": 6}, "mean_difference": 0.0, "mean_absolute_difference_as_percent_of_the_mean_size": null, "mean_absolute_difference_in_changes_between_members_as_percent_of_their_mean_size": null}, "RPBE against rev-vdW-DF2": {"on_each_member's_sign": {"agree": 0, "disagree": 0, "too_close_to_tell": 4}, "on_each_pair's_order": {"agree": 0, "disagree": 0, "too_close_to_tell": 6}, "mean_difference": 0.0, "mean_absolute_difference_as_percent_of_the_mean_size": null, "mean_absolute_difference_in_changes_between_members_as_percent_of_their_mean_size": null}}}]}